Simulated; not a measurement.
{"title": "K dissolved in V₂AlC", "series": ["Guests in V₂AlC, on the Al site", "Guests in V₂AlC, on the V site", "K in conducting carbides, on a metal's site"], "method": "Plane-wave PAW DFT in our DFT code, in a neutral periodic cell of the ideal crystal, of fixed size, at 0 K, with no zero-point energy or spin–orbit coupling. The learned potential PET-OMat-S 1.0 proposed starting structures, and gives none of the values. r²SCAN relaxed them with quicker settings: a 2×2×2 k-mesh, a smearing of 0.2 eV, coarser grids, larger cores for a host's late metals, and plane waves that fade out around 390 eV. r²SCAN's energies are single points at those structures, on a 6×6×5 mesh (interpolated from a coarser one) with that cutoff at 390 eV and a search for lower electronic and magnetic states, and are extrapolated from a smearing of 0.1 eV to none. PBEsol, RPBE and optB86b-vdW gave single points on the coarse mesh, with spin only where r²SCAN has moments and with those structures stretched to each one's own lattice, and take r²SCAN's correction for the mesh.", "definitions": "A solution energy is that of putting one guest atom in the crystal, and is positive where that costs energy. The guest comes from body-centred cubic K. A removed host atom joins its own pure element (body-centred cubic V; face-centred cubic Al; diamond), so energies for different sites aren't for one equilibrium. A relaxation volume is by how much the defect would swell the crystal at a fixed shape (which the bulk modulus also assumes), from the cell's pressure. The strain energy is roughly what that swelling would take off the solution energy, and hasn't been taken off.", "known_errors": "These solution energies haven't been checked against measurements. In tests, a final mesh 1.6 times as dense moved 9 solution energies by 0.03 eV on average (0.9% of their size, and 0.06 eV at most). Cells of twice the size moved 15 solution energies by 0.05 eV on average (1.4% of their size, and 0.19 eV at most). VASP in our DFT code's place moved 9 solution energies by 0.01 eV on average (0.3% of their size, and 0.03 eV at most).", "host": {"name": "V₂AlC", "structure": "layered MAX phase", "space_group": "P6_3/mmc (194)", "r²SCAN lattice constants, Å": [2.886, 2.886, 13.119], "r²SCAN bulk modulus, GPa": 185, "supercell": "128 sites, at least 11.54 Å from their images", "formation energy, eV per atom": {"r²SCAN": -0.62, "PBEsol": -0.58, "RPBE": -0.56, "optB86b-vdW": -0.57}}, "sites": {"on the V site": {"solution energy, eV": {"against pure V": {"r²SCAN": 7.73, "PBEsol": 7.54, "RPBE": 7.52, "optB86b-vdW": 7.2}}, "agreement": "r²SCAN, PBEsol, RPBE and optB86b-vdW put it from 7.20 to 7.73 eV, a spread of 7% of r²SCAN's value.", "in r²SCAN": {"guest's nearest atoms' distances, Å": {"C": [2.46, 2.46, 2.46], "Al": [2.67, 2.67, 2.67], "V": [3.0, 3.0, 3.0, 3.0, 3.0, 3.0]}, "guest's moment, μB": 0.02, "relaxation volume, Å³": 17.7, "those distances in the perfect crystal, Å": {"C": [2.01, 2.01, 2.01]}, "guest's distance from the site, Å": 0.57, "largest move of a host atom, Å": 0.4, "strain energy of the fixed cell, eV": 0.12, "atoms around the guest (x y z from it, Å)": "C 0.00 -1.75 -1.73; C -1.52 0.87 -1.73; C 1.52 0.87 -1.73; Al -1.77 -1.02 1.72; Al 0.00 2.04 1.72; Al 1.77 -1.02 1.72; V 1.49 2.53 -0.62; V 2.94 0.02 -0.62; V 1.45 -2.56 -0.61; V -1.49 2.53 -0.61; V -1.45 -2.56 -0.62; V -2.94 0.02 -0.62; V 0.00 1.64 -2.79; V 1.42 -0.82 -2.79; V -1.42 -0.82 -2.79"}}, "on the Al site": {"solution energy, eV": {"against pure Al": {"r²SCAN": 6.22, "PBEsol": 5.79, "RPBE": 5.97, "optB86b-vdW": 5.62}}, "agreement": "r²SCAN, PBEsol, RPBE and optB86b-vdW put it from 5.62 to 6.22 eV, a spread of 10% of r²SCAN's value.", "in r²SCAN": {"guest's nearest atoms' distances, Å": {"V": [2.81, 2.81, 2.81, 2.81, 2.82, 2.82], "Al": [2.97, 2.97, 2.98, 2.98, 2.98, 2.98]}, "guest's moment, μB": 0.0, "relaxation volume, Å³": 13.5, "those distances in the perfect crystal, Å": {"V": [2.72, 2.72, 2.72, 2.72, 2.72, 2.72], "Al": [2.89, 2.89, 2.89, 2.89, 2.89, 2.89]}, "guest's distance from the site, Å": 0.01, "largest move of a host atom, Å": 0.1, "strain energy of the fixed cell, eV": 0.07, "atoms around the guest (x y z from it, Å)": "V 0.01 -1.74 2.21; V -1.50 0.87 -2.21; V 0.01 -1.74 -2.21; V -1.50 0.88 2.21; V 1.51 0.87 -2.21; V 1.52 0.88 2.21; Al -2.97 0.03 0.00; Al -1.46 -2.59 0.00; Al 1.47 -2.59 0.00; Al -1.51 2.57 0.00; Al 2.98 0.03 0.00; Al 1.52 2.56 0.00"}}}, "run_times": ["r²SCAN relaxation of the perfect supercell, in our DFT code (128 atoms): 65 s on 16 vCPUs (AMD EPYC).", "r²SCAN single points at the full cutoff, on the fine mesh with a search for lower electronic states, and on the coarse mesh, in our DFT code (128 atoms): 1,558 s on 16 vCPUs (AMD EPYC).", "single points in PBEsol, RPBE, optB86b-vdW, in our DFT code (128 atoms): 207 s on 8 vCPUs (AMD EPYC).", "relaxations of a reference crystal or molecule in each functional, in our DFT code, 10 runs (1 to 8 atoms): 4 to 51 s each on 8 vCPUs (AMD EPYC, Intel Xeon).", "a search for single sites' forms with the learned potential PET-OMat-S 1.0, which only proposes structures, 2 runs (128 atoms): 64 to 79 s each on 4 vCPUs (AMD EPYC).", "r²SCAN relaxations of one site, in our DFT code, 2 runs (128 atoms): 83 to 153 s each on 8 vCPUs (AMD EPYC 9755).", "r²SCAN single points at the full cutoff, on the fine mesh with a search for lower electronic states, and on the coarse mesh, in our DFT code, 2 runs (128 atoms): 61 to 81 s each on one H100.", "single points in PBEsol, RPBE, optB86b-vdW, in our DFT code, 2 runs (128 atoms): 11 to 24 s each on one H100."]}